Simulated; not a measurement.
{"series": "Wet etching by H₃O⁺ (hydrolysis), with 3 further water molecules: Ge–OSiH₃, with OH or F on the centre", "what_changes": "the number of F groups on the centre", "about": "These values are gathered from the members' own records, and the series may have further members that aren't given here. A pair of members is compared in the methods that have both. The methods disagree on it if two put it in opposite orders, each by more than any stated margin, and it's otherwise too close to tell if one is within that margin. Signs are counted likewise. A percentage is null where the mean size is within the margin. Agreement between methods doesn't show that they're right.", "quantities": [{"quantity": "the free-energy barrier at 25 °C, in kJ/mol, as the largest rise from the separate reactants, their complex or an intermediate", "methods_and_checks": ["Each cluster is a free molecule, whose name gives the bond that breaks after a dash, or as atoms 1 and 2 of its SMILES, and one step's rate isn't a film's etch rate. The functionals' values are def2-TZVPD single points by PySCF 2.15.1, in SMD water unless another continuum is named, on B3LYP-D4's structures, which a learned potential proposed, and with B3LYP-D4's vibrations. Any CCSD(T) is Psi4 1.11's DLPNO, with MP2's correction to the basis limit and ωB97M-V's solvation. The separate reactants are the cluster alone, and the etchant with its waters, each at 1 mol/L but for water, which is pure. Every method's barrier is along the path whose top is the lowest found by ωB97M-V, though it may start from a minimum beside that path, and every method's highest free energy is on that same path, which needn't be the lowest by the other methods. These calculations missed their check against measurements. ωB97M-V's barriers are 13 kJ/mol (17%) off on average for molecules in water, and order 49 of 53 clearly different pairs rightly, but its differences are about as far off as the measured ones are large. Against films' etch rates it's 27 kJ/mol (30%) off for Si, Ge and their compounds, and 44 (54%) too low for metals' oxides. It orders only 24 of 35 clear pairs of films rightly, and wrongly makes nitride faster than silica in dilute HF, and Ge slower than Si in H₂O₂.", {"for": ["Ge(OH)₃–OSiH₃", "Ge(OH)₂F–OSiH₃", "Ge(OH)F₂–OSiH₃"], "about": "H₃O⁺ has to stay beside the bond, and one of its own few waters attacks, so its barrier is probably higher than in a bath. "}, "Water's own path also runs in such a bath, so a barrier above water's doesn't mean that this etchant slows the step."], "members": [{"member": "Ge(OH)₃–OSiH₃", "note": "Associative.", "PBE0-D3(BJ)": 60.0, "r²SCAN-D4": 54.1, "LC-ωPBE-D3(BJ)": 65.0, "CCSD(T)": 68.8, "ωB97M-V in C-PCM": 60.5}, {"member": "Ge(OH)₂F–OSiH₃", "note": "Associative.", "PBE0-D3(BJ)": 51.3, "r²SCAN-D4": 47.7, "LC-ωPBE-D3(BJ)": 57.4, "ωB97M-V in C-PCM": 58.8}, {"member": "Ge(OH)F₂–OSiH₃", "note": "Associative.", "PBE0-D3(BJ)": 48.7, "r²SCAN-D4": 45.7, "LC-ωPBE-D3(BJ)": 55.9, "ωB97M-V in C-PCM": 65.0}, {"member": "GeF₃–OSiH₃", "note": "Associative. Its record lists a doubt.", "ωB97M-V": 48.6, "PBE0-D3(BJ)": 48.7, "r²SCAN-D4": 51.0, "LC-ωPBE-D3(BJ)": 48.9, "ωB97M-V in C-PCM": 56.0}]}, {"quantity": "the path's highest free energy above the separate reactants at 25 °C, in kJ/mol", "methods_and_checks": ["Each cluster is a free molecule, whose name gives the bond that breaks after a dash, or as atoms 1 and 2 of its SMILES, and one step's rate isn't a film's etch rate. The functionals' values are def2-TZVPD single points by PySCF 2.15.1, in SMD water unless another continuum is named, on B3LYP-D4's structures, which a learned potential proposed, and with B3LYP-D4's vibrations. Any CCSD(T) is Psi4 1.11's DLPNO, with MP2's correction to the basis limit and ωB97M-V's solvation. The separate reactants are the cluster alone, and the etchant with its waters, each at 1 mol/L but for water, which is pure. Every method's barrier is along the path whose top is the lowest found by ωB97M-V, though it may start from a minimum beside that path, and every method's highest free energy is on that same path, which needn't be the lowest by the other methods. These calculations missed their check against measurements. ωB97M-V's barriers are 13 kJ/mol (17%) off on average for molecules in water, and order 49 of 53 clearly different pairs rightly, but its differences are about as far off as the measured ones are large. Against films' etch rates it's 27 kJ/mol (30%) off for Si, Ge and their compounds, and 44 (54%) too low for metals' oxides. It orders only 24 of 35 clear pairs of films rightly, and wrongly makes nitride faster than silica in dilute HF, and Ge slower than Si in H₂O₂.", {"for": ["Ge(OH)₃–OSiH₃", "Ge(OH)₂F–OSiH₃", "Ge(OH)F₂–OSiH₃"], "about": "H₃O⁺ has to stay beside the bond, and one of its own few waters attacks, so its barrier is probably higher than in a bath. "}, "Water's own path also runs in such a bath, so a barrier above water's doesn't mean that this etchant slows the step."], "members": [{"member": "Ge(OH)₃–OSiH₃", "PBE0-D3(BJ)": 60.0, "r²SCAN-D4": 54.1, "LC-ωPBE-D3(BJ)": 65.0, "CCSD(T)": 68.8, "ωB97M-V in C-PCM": 60.5}, {"member": "Ge(OH)₂F–OSiH₃", "PBE0-D3(BJ)": 51.3, "r²SCAN-D4": 47.7, "LC-ωPBE-D3(BJ)": 57.4, "ωB97M-V in C-PCM": 58.8}, {"member": "Ge(OH)F₂–OSiH₃", "PBE0-D3(BJ)": 48.7, "r²SCAN-D4": 45.7, "LC-ωPBE-D3(BJ)": 55.9, "ωB97M-V in C-PCM": 65.0}, {"member": "GeF₃–OSiH₃", "ωB97M-V": 42.2, "PBE0-D3(BJ)": 48.7, "r²SCAN-D4": 36.8, "LC-ωPBE-D3(BJ)": 48.9, "ωB97M-V in C-PCM": 56.0}]}]}